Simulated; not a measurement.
{"formula": "Y2TiMoO8", "space_group": "I-4", "property": "infrared spectrum", "method": {"name": "r²SCAN, from the harmonic vibrations at Γ and the Born charges", "program": "dft", "known_error": "In our tests of r²SCAN on 200 measured infrared and Raman lines of 41 crystals, half of the frequencies were within 1.6% and nine in ten within 7%, soft ones worst, but no intensity was compared with a measurement."}, "notes": ["By symmetry, the optical modes are 6A, seen in Raman spectra alone; and 9B + 9E, seen in both Raman and infrared spectra.", "Only a few kinds of bond are examined in naming a mode's motion, so it may also stretch others.", "The lines are at their harmonic, transverse frequencies. Stability away from Γ wasn't calculated. Intensities are areas, averaged over directions and for a mole of the formula as it's written. A relative one has the largest as 100, and is null where symmetry forbids the line. Brackets give the direction of the field that is absorbed. Only the main shares of the kinetic energy are given.", "The remaining notes are on the crystal's structure and ground state.", "The gap in r²SCAN is typically 20 to 30% too narrow, by our tests."], "caution": "Some of these results are doubtful; see the notes after them.", "structure": {"cell": {"a": 5.138, "c": 11.02}, "sites": [["Y", "2a", 0, 0, 0], ["Y", "2c", 0, 0.5, 0.25], ["Ti", "2b", 0, 0, 0.5], ["Mo", "2d", 0, 0.5, 0.75], ["O", "8g", 0.1613, 0.2517, 0.834], ["O", "8g", 0.1695, 0.7467, 0.4114]], "relaxed_in": "r²SCAN", "starting_structure": "a guess, made by putting other elements into another crystal's structure, and relaxing or resizing it with learned potentials"}, "values": {"infrared_active_lines": 18, "strongest_line_cm-1": 620, "its_intensity_km_per_mol": 3454, "total_intensity_km_per_mol": 12791, "highest_polar_longitudinal_frequency_cm-1": 888, "lines": [{"frequency_cm-1": 106, "symmetry": "B (∥ c)", "relative_intensity": 0, "raman_active": true, "kinetic_energy": "Mo 51%, O 27%, Y 17%"}, {"frequency_cm-1": 135, "symmetry": "E (⊥ c)", "relative_intensity": 10, "raman_active": true, "kinetic_energy": "O 55%, Mo 24%, Y 19%"}, {"frequency_cm-1": 166, "symmetry": "E (⊥ c)", "relative_intensity": 12, "raman_active": true, "kinetic_energy": "Y 57%, O 39%"}, {"frequency_cm-1": 196, "symmetry": "E (⊥ c)", "relative_intensity": 13, "raman_active": true, "kinetic_energy": "Y 45%, O 29%, Mo 22%"}, {"frequency_cm-1": 198, "symmetry": "B (∥ c)", "relative_intensity": 0, "raman_active": true, "kinetic_energy": "Y 47%, Ti 32%, O 18%"}, {"frequency_cm-1": 212, "symmetry": "B (∥ c)", "relative_intensity": 4, "raman_active": true, "kinetic_energy": "Y 66%, O 21%"}, {"frequency_cm-1": 235, "symmetry": "B (∥ c)", "relative_intensity": 23, "raman_active": true, "kinetic_energy": "O 73%, Y 26%"}, {"frequency_cm-1": 241, "symmetry": "A", "relative_intensity": null, "raman_active": true, "kinetic_energy": "O 100%"}, {"frequency_cm-1": 242, "symmetry": "E (⊥ c)", "relative_intensity": 26, "raman_active": true, "kinetic_energy": "O 35%, Y 33%, Ti 32%"}, {"frequency_cm-1": 290, "symmetry": "A", "relative_intensity": null, "raman_active": true, "kinetic_energy": "O 100%"}, {"frequency_cm-1": 328, "symmetry": "A", "relative_intensity": null, "raman_active": true, "kinetic_energy": "O 100%"}, {"frequency_cm-1": 331, "symmetry": "E (⊥ c)", "relative_intensity": 8, "raman_active": true, "kinetic_energy": "O 81%"}, {"frequency_cm-1": 353, "symmetry": "B (∥ c)", "relative_intensity": 0, "raman_active": true, "kinetic_energy": "O 87%"}, {"frequency_cm-1": 354, "symmetry": "E (⊥ c)", "relative_intensity": 18, "raman_active": true, "kinetic_energy": "O 91%"}, {"frequency_cm-1": 433, "symmetry": "B (∥ c)", "relative_intensity": 0, "raman_active": true, "kinetic_energy": "O 98%"}, {"frequency_cm-1": 434, "symmetry": "E (⊥ c)", "relative_intensity": 4, "raman_active": true, "kinetic_energy": "O 94%"}, {"frequency_cm-1": 470, "symmetry": "B (∥ c)", "relative_intensity": 18, "raman_active": true, "kinetic_energy": "O 92%"}, {"frequency_cm-1": 517, "symmetry": "A", "relative_intensity": null, "raman_active": true, "kinetic_energy": "O 100%"}, {"frequency_cm-1": 620, "symmetry": "E (⊥ c)", "relative_intensity": 100, "raman_active": true, "kinetic_energy": "O 68%, Ti 30%", "motion": "stretches Ti–O"}, {"frequency_cm-1": 623, "symmetry": "B (∥ c)", "relative_intensity": 46, "raman_active": true, "kinetic_energy": "O 75%, Ti 25%", "motion": "stretches Ti–O"}, {"frequency_cm-1": 731, "symmetry": "A", "relative_intensity": null, "raman_active": true, "kinetic_energy": "O 100%", "motion": "stretches Ti–O"}, {"frequency_cm-1": 780, "symmetry": "E (⊥ c)", "relative_intensity": 74, "raman_active": true, "kinetic_energy": "O 80%, Mo 19%", "motion": "stretches Mo–O"}, {"frequency_cm-1": 804, "symmetry": "B (∥ c)", "relative_intensity": 15, "raman_active": true, "kinetic_energy": "O 80%, Mo 17%", "motion": "stretches Mo–O"}, {"frequency_cm-1": 882, "symmetry": "A", "relative_intensity": null, "raman_active": true, "kinetic_energy": "O 100%", "motion": "stretches Mo–O"}]}, "ground_state": {"method": "r²SCAN", "program": "dft", "energy_above_hull_meV_per_atom": 0, "magnetic_order": "none"}, "notes_on_the_results": {"notes": ["The Born charges, as means over directions and each element's atoms, are 4.34 for Y, 4.33 for Ti, 5.47 for Mo and −2.31 for O. A line's dipole needn't follow from the mean Born charges, since their principal values run from −3.84 to −1.15 for O.", "In this method a strain lowers the structure's energy, so it is mechanically unstable, and these values are for it undistorted."]}, "run_times": {"this_property": ["r²SCAN DFPT Γ-point phonons, permittivity and Born charges with their ground state (12 atoms, 128 k-points, further k-points of its own for the field's response): 25 s on 16 vCPUs (AMD EPYC)."]}}